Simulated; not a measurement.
{"formula": "Ta3Mo2Rh", "space_group": "Cmmm", "property": "orbital make-up of the electronic states", "method": {"name": "r²SCAN, with Löwdin's projections of the states", "program": "our DFT code", "known_error": "In our tests on 61 crystals, our DFT code and VASP agreed within 0.05 eV on a centre and 1 point on a share nine times in ten, but another choice of orbitals often changes a share by 10 to 60% of itself, and typically moves a centre by 0.1 eV, or by 0.3 for an early metal's d and 0.7 for a metal's p."}, "notes": ["Our DFT code projects the states on free atoms' orbitals, made orthogonal by Löwdin's method, and our own script averages over energy, so counts and shares are approximate.", "A shell's centre is the mean energy of the middle 80% of its filled states, over all its element's atoms, and its marks are the means around their 10% and 90% points. Its count includes its share of the bonds, so a formally empty shell has one too.", "Energies are from the Fermi level, and states are counted down to −12 eV, or −17 for Ta 5d and Mo 4d. A shell may have gaps between its marks, so its centre is a mean and needn't be a level. Weight in a distant band can pull a mark far out, and the centre too.", "Densities of states are of both spins, and are converged to about 5%, except beside narrow peaks and in dips. Those at the Fermi level are averaged over about 0.1 eV, so beside a steep edge they take in its tail.", "The rest of the states lies in shells that aren't named, such as most elements' outer s, or in no orbital, as between the atoms. Most metals' empty p shells aren't projected on, so their neighbours' counts and shares take in part of that weight.", "These states are calculated without spin–orbit coupling, which would split Ta 5d."], "structure": {"cell": {"a": 4.514, "b": 13.487, "c": 3.223}, "sites": [["Ta", "2a", 0, 0, 0], ["Ta", "4i", 0, 0.3309, 0], ["Mo", "4j", 0, 0.1637, 0.5], ["Rh", "2c", 0.5, 0, 0.5]], "relaxed_in": "r²SCAN", "starting_structure": "a guess, made by putting other elements into another crystal's structure, and relaxing or resizing it with learned potentials"}, "values": {"filled_shells": {"Ta 5d": {"electrons_per_atom": 3.8, "centre_eV": -2.71, "lower_mark_eV": -4.8, "upper_mark_eV": -0.9}, "Mo 4d": {"electrons_per_atom": 5.4, "centre_eV": -2.34, "lower_mark_eV": -4.5, "upper_mark_eV": -0.8}, "Rh 4d": {"electrons_per_atom": 8.2, "centre_eV": -3.6, "lower_mark_eV": -5.0, "upper_mark_eV": -1.6}}, "states_at_the_fermi_level_per_eV_per_atom": 0.38, "mean_states_per_eV_per_atom_in_ranges_from_the_fermi_level": {"−1.5 to 0 eV": 0.85, "−0.3 to 0 eV": 0.4, "0 to 0.3 eV": 0.41, "0 to 1.5 eV": 0.68}, "shares_at_the_fermi_level_percent": {"Ta 5d": 36, "Mo 4d": 30, "Rh 4d": 15, "the rest": 19}, "states_at_the_fermi_level_per_eV_per_atom_of_its_element": {"Ta 5d": 0.27, "Mo 4d": 0.34, "Rh 4d": 0.35}}, "ground_state": {"method": "r²SCAN", "program": "our DFT code", "energy_above_hull_meV_per_atom": 0, "magnetic_order": "none"}, "notes_on_the_results": {"notes": ["Within 1.5 eV of the Fermi level the density of states, per eV and atom and averaged over about 0.1 eV, is highest (1.34) at −1.30 eV. Within 1.5 eV of the Fermi level it is lowest (0.38) at −0.05 eV."]}, "run_times": {"this_property": ["Our DFT code, r²SCAN single point with density of states (6 atoms, 704 k-points, 4,500-point k-mesh for the density of states): 19 s on 16 vCPUs (AMD EPYC)."]}}